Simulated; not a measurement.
{"subject": "a clean grain boundary", "material": "RuAl (CsCl type)", "boundary": "Σ57 (445)[1-10] symmetric tilt boundary", "method": "Plane-wave PAW DFT in our DFT code, at 0 K, without vibrations or spin–orbit coupling. The cell is a periodic bicrystal of 132 atoms, with two equivalent boundaries about 13 Å apart. r²SCAN relaxed its atoms (to 0.01 eV/Å, from a shaken start in place of the program's test for saddles) and its third vector, with the other two held at r²SCAN's bulk lattice. The boundary's energy is the bicrystal's excess over the perfect crystal, on the same k-points in the plane. The work of separation is the energy to part one boundary into two faces in the same repeat, so it has no plastic work and no larger reconstruction. The faces are as the cut leaves them, and may keep part of the boundary. r²SCAN relaxed the faces on a coarser mesh, and their energy is on the bicrystal's. The values in PBEsol and RPBE are single points on r²SCAN's structures, scaled evenly to each method's own bulk volume. The bicrystal's mesh has 56 k-points, a Gaussian smearing of 0.15 eV is extrapolated to none, and the smooth cutoff's middle is 450 eV in r²SCAN, 450 eV in PBEsol and 450 eV in RPBE. The search for lower electronic states was on for these energies.", "search": "Potentials only proposed the structures. 2,248 trials, many with annealing, varied the grains' slide and the boundary's number of atoms, in one coincidence cell alone, at the crystal's own composition. Most ran on the learned potential NEP89, and the learned potential PET-MAD ranked the best. The first two searches, which were independent, ended on the same energy. r²SCAN relaxed 3 candidates, and this is the lowest that ended soundly, or the simplest within 0.003 J/m² plus 0.7% of it. The cut is the weakest that the potential found among 99 flat and wavy ones, with the two weakest compared in r²SCAN.", "lab_check": "Our energies of conducting compounds' boundaries have no lab check, as we found no usable measurement.", "our_tests": "These are of samples from all our crystals. Of 62 boundaries searched again, about three times as long and from other seeds, 4 fell by 3 to 5% in energy and no other by over 1%. In 30, grains 1.7 times as thick changed the energy by 1.3% on average (at most 6.5%), and the excess volume by 0.03 Å (10% of its mean). Relaxing 13 again, with no symmetry and the program's own tolerances and test for saddles, left 12 within 0.5%, while one grain of the other transformed. On six, VASP's r²SCAN was within 3% of our DFT code's in the work of separation, and in the energy within 4%, or 0.003 J/m² for a twin of 0.02.", "doubts": ["Its work of separation is an upper bound, as a larger repeat or a further search may find a weaker cut."], "geometry": {"relation": "The upper grain is the lower one turned by 180° about the boundary's normal.", "disorientation_deg": 61.1, "lower_grain's_directions": {"x": "[1-10]", "y": "[55-8]"}, "r²SCAN_lattice_constants_A": [2.983, 2.983, 2.983], "in_series": ["symmetric tilt about [1-10], at 97.0° (the tilt angle, which is 0° on (001))"]}, "boundary_energy_J_m2": {"r²SCAN": 1.638, "PBEsol": 1.632, "RPBE": 1.457}, "work_of_separation_J_m2": {"r²SCAN": 4.11, "PBEsol": 4.39, "RPBE": 3.53}, "agreement": "The methods agree on the sign of the boundary's energy, and span 11% of r²SCAN's value. The methods agree on the sign of the work of separation, and span 21% of r²SCAN's value.", "r²SCAN_form": {"about": "A bond joins unlike atoms within 3.23 Å, so any between like atoms go uncounted. An atom is disturbed if its nearest shells, of twelve or more atoms, lie, as a root mean square, over a tenth of the shortest bond from their places in either grain. A hole's radius is the distance from its middle to the nearest nucleus. Counts are for one boundary.", "excess_volume_A3_per_A2": 0.33, "repeat_in_coincidence_cells": 1, "repeat's_area_A2": 67.2, "the_boundary's_plane_is": "no mirror or glide plane", "disturbed_atoms_per_nm2": 35.7, "net_bonds_missing_per_nm2": 10.4, "bonds_cut_in_separation_per_nm2": 32.7, "shortest_distances_A": {"bicrystal": {"Al–Al": 2.59, "Al–Ru": 2.27, "Ru–Ru": 2.32}, "bulk": {"Al–Al": 2.98, "Al–Ru": 2.58, "Ru–Ru": 2.98}}, "roomiest_hole's_radius_A": {"bicrystal": 2.12, "bulk": 1.67}}, "r²SCAN_sites": {"about": "The 12 most disturbed of the boundary's unlike sites, and then the bulk's.", "columns": ["element", "height_over_the_boundary_A", "in_each_repeat", "bonds", "shortest_bond_A", "mean_bond_A", "voronoi_volume_A3"], "rows": [["Al", 0.14, 1, 5, 2.27, 2.36, 12.1], ["Al", 0.14, 1, 7, 2.47, 2.57, 14.3], ["Ru", 0.06, 1, 5, 2.44, 2.52, 13.1], ["Al", 0.16, 1, 9, 2.53, 2.73, 15.9], ["Ru", 0.16, 1, 11, 2.44, 2.8, 15.3], ["Ru", 0.13, 1, 8, 2.42, 2.63, 13.9], ["Ru", -1.02, 1, 7, 2.53, 2.6, 13.1], ["Ru", 1.3, 1, 7, 2.53, 2.59, 13.1], ["Al", 0.62, 1, 10, 2.48, 2.71, 14.8], ["Ru", -1.12, 1, 7, 2.61, 2.76, 14.6], ["Al", -1.15, 1, 7, 2.44, 2.64, 13.6], ["Ru", -1.21, 1, 7, 2.58, 2.77, 15.7], ["Ru", "bulk", null, 8, 2.58, 2.58, 13.3], ["Al", "bulk", null, 8, 2.58, 2.58, 13.3]]}, "r²SCAN_other_forms": [{"repeat_in_coincidence_cells": 1, "boundary_energy_J_m2": 1.681, "excess_volume_A3_per_A2": 0.31}, {"repeat_in_coincidence_cells": 1, "boundary_energy_J_m2": 1.782, "excess_volume_A3_per_A2": 0.34}], "r²SCAN_structure": {"about": "The relaxed bicrystal, in Cartesian Å. One boundary lies at z = 13.37, and the other at about 0.", "cell": [[4.219, 0.0, 0.0], [2.109, 15.925, 0.0], [0.0, 0.0, 26.73]], "atoms": ["Ru 2.11 7.95 0.06", "Ru 4.22 4.14 0.13", "Al 4.22 1.73 0.14", "Al 4.22 13.91 0.14", "Al 2.11 10.48 0.16", "Ru 2.11 0.51 0.16", "Al 4.22 6.57 0.62", "Ru 2.11 12.86 1.30", "Ru 4.22 9.12 1.37", "Al 2.11 3.06 1.44", "Ru 2.11 5.58 1.65", "Al 2.11 15.40 1.72", "Al 4.22 11.63 2.11", "Ru 4.22 1.94 2.39", "Al 2.11 8.04 2.56", "Ru 4.22 14.20 2.59", "Al 4.22 4.49 2.81", "Ru 2.11 10.56 2.92", "Al 2.11 0.78 3.31", "Ru 4.22 6.95 3.38", "Al 2.11 13.11 3.82", "Ru 2.11 3.35 3.88", "Al 4.22 9.47 4.05", "Ru 2.11 15.62 4.25", "Al 2.11 5.86 4.39", "Ru 4.22 11.97 4.65", "Al 4.22 2.22 4.89", "Ru 2.11 8.37 5.04", "Al 4.22 14.50 5.24", "Ru 4.22 4.75 5.41", "Al 2.11 10.86 5.63", "Ru 2.11 1.10 5.86", "Al 4.22 7.25 5.98", "Ru 2.11 13.38 6.27", "Al 2.11 3.63 6.44", "Ru 4.22 9.75 6.64", "Al 2.11 15.90 6.83", "Ru 2.11 6.14 7.00", "Al 4.22 12.25 7.22", "Ru 4.22 2.50 7.38", "Al 2.11 8.65 7.65", "Ru 4.22 14.78 7.80", "Al 4.22 5.02 8.03", "Ru 2.11 11.13 8.26", "Al 2.11 1.38 8.42", "Ru 4.22 7.52 8.57", "Al 2.11 13.66 8.76", "Ru 2.11 3.92 9.01", "Al 4.22 10.03 9.27", "Ru 4.22 0.26 9.40", "Al 2.11 6.41 9.56", "Ru 4.22 12.53 9.79", "Al 4.22 2.77 9.83", "Ru 2.11 8.93 10.27", "Al 4.22 15.11 10.35", "Ru 4.22 5.32 10.71", "Al 2.11 11.35 10.89", "Al 4.22 7.83 11.00", "Ru 2.11 1.69 11.06", "Ru 2.11 13.94 11.25", "Al 2.11 4.28 11.54", "Al 4.22 0.50 11.93", "Ru 4.22 10.23 12.16", "Al 4.22 12.81 12.22", "Ru 2.11 6.79 12.25", "Ru 4.22 3.05 12.35", "Ru 4.22 7.97 13.43", "Ru 2.11 11.78 13.50", "Al 2.11 14.20 13.50", "Al 2.11 2.01 13.51", "Al 4.22 5.44 13.52", "Ru 4.22 15.42 13.53", "Al 2.11 9.35 13.98", "Ru 4.22 3.07 14.67", "Ru 2.11 6.80 14.73", "Al 4.22 12.86 14.81", "Ru 4.22 10.35 15.02", "Al 4.22 0.52 15.08", "Al 2.11 4.29 15.48", "Ru 2.11 13.99 15.76", "Al 4.22 7.89 15.92", "Ru 2.11 1.72 15.96", "Al 2.11 11.43 16.18", "Ru 4.22 5.36 16.29", "Al 4.22 15.15 16.67", "Ru 2.11 8.97 16.74", "Al 4.22 2.82 17.19", "Ru 4.22 12.58 17.24", "Al 2.11 6.45 17.42", "Ru 4.22 0.31 17.62", "Al 4.22 10.07 17.75", "Ru 2.11 3.95 18.01", "Al 2.11 13.70 18.26", "Ru 4.22 7.56 18.41", "Al 2.11 1.43 18.60", "Ru 2.11 11.17 18.78", "Al 4.22 5.06 18.99", "Ru 4.22 14.83 19.22", "Al 2.11 8.68 19.34", "Ru 4.22 2.55 19.63", "Al 4.22 12.29 19.80", "Ru 2.11 6.17 20.00", "Al 4.22 0.02 20.19", "Ru 4.22 9.79 20.36", "Al 2.11 3.68 20.59", "Ru 2.11 13.42 20.75", "Al 4.22 7.27 21.02", "Ru 2.11 1.15 21.17", "Al 2.11 10.91 21.39", "Ru 4.22 4.79 21.62", "Al 4.22 14.54 21.79", "Ru 2.11 8.40 21.93", "Al 4.22 2.27 22.13", "Ru 4.22 12.01 22.38", "Al 2.11 5.89 22.64", "Ru 2.11 15.66 22.77", "Al 4.22 9.51 22.93", "Ru 2.11 3.40 23.15", "Al 2.11 13.15 23.20", "Ru 4.22 7.00 23.63", "Al 2.11 0.81 23.72", "Ru 2.11 10.60 24.07", "Al 4.22 4.57 24.25", "Al 2.11 8.09 24.36", "Ru 4.22 14.23 24.43", "Ru 4.22 1.99 24.61", "Al 4.22 11.64 24.91", "Al 2.11 15.43 25.29", "Ru 2.11 5.70 25.52", "Al 2.11 3.12 25.58", "Ru 4.22 9.14 25.61", "Ru 2.11 12.87 25.71"]}, "notes_on_the_results": {"doubts": ["In r²SCAN, PBEsol and RPBE the cleaved cell is spin-polarised."]}, "run_times": ["search for the boundary's low forms, on the learned potential NEP89 (in LAMMPS) and the learned potential PET-MAD, 2 runs: 891 to 1,314 s each on 16 vCPUs (AMD EPYC, Intel Xeon).", "r²SCAN relaxation of the bulk, in our DFT code (2 atoms): 21 s on 16 vCPUs (AMD EPYC).", "r²SCAN relaxation of one form of the boundary, with single points of it and of the perfect crystal, in our DFT code, 3 runs (132 atoms): 190 to 269 s each on 32 vCPUs (AMD EPYC, Intel Xeon).", "r²SCAN single points of the bicrystal and the perfect crystal, in our DFT code, 3 runs (132 atoms): 1,131 to 1,519 s each on 32 vCPUs (AMD EPYC).", "search for the weakest cut, on the learned potential PET-MAD (132 atoms): 76 s on 16 vCPUs (AMD EPYC).", "r²SCAN relaxation and single point of the cleaved cell, in our DFT code, 2 runs (132 atoms): 6,750 to 9,825 s each on 32 vCPUs (AMD EPYC).", "PBEsol relaxation of the bulk, in our DFT code (2 atoms): 11 s on 16 vCPUs (AMD EPYC).", "PBEsol single points of the bicrystal and the perfect crystal, in our DFT code (132 atoms): 498 s on 32 vCPUs (Intel Xeon).", "PBEsol single point of the cleaved cell, in our DFT code (132 atoms): 1,708 s on 32 vCPUs (AMD EPYC).", "RPBE relaxation of the bulk, in our DFT code (2 atoms): 16 s on 16 vCPUs (AMD EPYC).", "RPBE single points of the bicrystal and the perfect crystal, in our DFT code (132 atoms): 505 s on 32 vCPUs (Intel Xeon).", "RPBE single point of the cleaved cell, in our DFT code (132 atoms): 855 s on 32 vCPUs (AMD EPYC)."]}